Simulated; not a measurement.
{"formula": "GaTi2V2Se8", "space_group": "Imm2", "property": "Bader charges", "method": {"name": "r²SCAN, with Bader's analysis of the density", "program": "our DFT code", "known_error": "In our tests on over 100 crystals, our DFT code's and VASP's mean charges of an element differed by 0.01 e in the median, and by about 0.3 e at most, in perchlorates, where our DFT code's match a calculation with all the electrons."}, "notes": ["A Bader charge is not an oxidation state: in a salt it's usually smaller, and in an alloy it also counts how the atoms share the space.", "Our own script averages the atoms' charges, and gives any maximum of the density on a bond between two like atoms of a non-metal or metalloid to those atoms.", "The remaining notes are on the crystal's structure and ground state.", "r²SCAN can choose the wrong magnetic order, or give one to a crystal that really has none."], "caution": "The crystal's structure or ground state is in some doubt; see the notes after the results.", "structure": {"cell": {"a": 7.324, "b": 7.381, "c": 10.476}, "sites": [["Ga", "2a", 0, 0, 0], ["Ti", "4d", 0, 0.2256, 0.3869], ["V", "4c", 0.2158, 0, 0.6044], ["Se", "4c", 0.2477, 0, 0.3639], ["Se", "4c", 0.2613, 0, 0.8563], ["Se", "4d", 0, 0.2604, 0.6186], ["Se", "4d", 0, 0.2759, 0.127]], "relaxed_in": "r²SCAN", "starting_structure": "a guess, made by putting other elements into another crystal's structure, and relaxing or resizing it with learned potentials"}, "values": {"mean_charges_e": {"Ga": 1.08, "Ti": 1.69, "V": 1.35, "Se": -0.89}, "mean_basin_volumes_Å3": {"Ga": 15.0, "Ti": 9.9, "V": 10.8, "Se": 28.4}}, "ground_state": {"method": "r²SCAN", "program": "our DFT code", "energy_above_hull_meV_per_atom": 0, "magnetic_order": "antiferromagnetic"}, "notes_on_the_results": {"notes": ["The remaining notes are on the crystal's structure and ground state.", "Calculated moments can open a gap as narrow as this crystal's in one that is really a metal, as r²SCAN's do in TaSe₂, though a real gap may also be wider."]}, "run_times": {"this_property": ["Our DFT code, r²SCAN single point with Bader charges (26 atoms, 192 k-points, spin-polarised): 2.9 min on 16 vCPUs (AMD EPYC)."]}}